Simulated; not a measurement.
{"formula": "Sr3Pd7Zn2", "space_group": "R-3m", "property": "Bader charges", "method": {"name": "r²SCAN, with Bader's analysis of the density", "program": "our DFT code", "known_error": "In our tests on over 100 crystals, our DFT code's and VASP's mean charges of an element differed by 0.01 e in the median, and by about 0.3 e at most, in perchlorates, where our DFT code's match a calculation with all the electrons."}, "notes": ["Sites are numbered by element in the order of the structure's list, and are given only where an element's atoms differ by 0.05 e or more.", "A Bader charge is not an oxidation state: in a salt it's usually smaller, and in an alloy it also counts how the atoms share the space.", "Our own script averages the atoms' charges, and gives any maximum of the density on a bond between two like atoms of a non-metal or metalloid to those atoms.", "Electrons between the atoms, as in an electride, count as an atom's unless the density has a maximum there."], "structure": {"cell": {"a": 5.612, "c": 25.447}, "sites": [["Sr", "3a", 0, 0, 0], ["Sr", "6c", 0, 0, 0.1402], ["Pd", "3b", 0, 0, 0.5], ["Pd", "18h", 0.1669, 0.8331, 0.2554], ["Zn", "6c", 0, 0, 0.3331]], "relaxed_in": "r²SCAN", "starting_structure": "a guess, made by putting other elements into another crystal's structure, and relaxing or resizing it with learned potentials"}, "values": {"mean_charges_e": {"Sr": 1.35, "Pd": -0.66, "Zn": 0.28}, "charges_of_unlike_sites_e": {"Sr1": 1.39, "Sr2": 1.33}, "mean_basin_volumes_Å3": {"Sr": 18.3, "Pd": 21.3, "Zn": 13.6}}, "ground_state": {"method": "r²SCAN", "program": "our DFT code", "energy_above_hull_meV_per_atom": 0, "magnetic_order": "none"}, "run_times": {"this_property": ["Our DFT code, r²SCAN single point with Bader charges (12 atoms, 392 k-points): 35 s on 4 vCPUs (AMD EPYC)."]}}